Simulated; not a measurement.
{"property": "nucleation of a metal on a surface: a small cluster, flat against heaped", "metal": "Sn", "atoms": 3, "substrate": "Mo(110), with half a layer of O in threefold hollows (2×1)", "series": ["Sn clusters on Mo(110), with half a layer of O in threefold hollows (2×1), by the number of atoms", "Clusters of 3 atoms on Mo(110), with half a layer of O in threefold hollows (2×1), by the metal", "Clusters of 3 Sn atoms, by the substrate"], "slab": "The slab was cut from the bulk crystal, with 4 atomic layers. The lowest 2 are held at the bulk's places. Its cell has 72 atoms. The pattern of O is borrowed from W(110).", "method": "Plane-wave PAW DFT, with a dipole correction, a 3×3 k-mesh and 0.15 eV of Gaussian smearing, from which the energies are extrapolated to none. r²SCAN+rVV10 (cutoff 570 eV) chose the structures. RPBE (510 eV) and PBEsol (510 eV) relaxed those again wherever they give a value, with no wider search. All are on r²SCAN+rVV10's lattice. In the DFT code each final energy had a search for lower electronic states with collinear spins, which doesn't try every magnetic order. There is no spin–orbit, zero-point or thermal term, and no vibrations were calculated. The free atom is in each method's lowest state, which needn't be the real atom's.", "search": "The learned potentials PET-MAD-S v1.6.0 and PET-OMat-S v1.0.0 (with D3) and a third one relaxed 370 random, grown and altered starts, and any that split or came within 4.3 Å of its periodic image was dropped. r²SCAN+rVV10 at 450 eV on a 2×2 k-mesh shifted off Γ began to relax 17 of their low structures, and went on with 5, of which 3 had the full settings. A potential also chose some of the relaxations' steps, but every structure here ends on DFT's own forces (at most 0.06 eV/Å, or 0.08 in the other relaxed methods).", "definitions": "A cluster is heaped if an atom sits on top of others, or stands over 1.2 Å above one and clearly further from the slab, so an upright one counts. Any other is called flat, and can be tilted, puckered or even three-dimensional. Either may be a saddle. One under which a bond of the slab has parted counts apart, as reacted. Reactions, alloying and defects weren't searched for. But for their difference, the energies are of the lower of flat and heaped, and a positive binding is a gain.", "known_errors": "This method missed our own marks against measurements. In r²SCAN+rVV10, dimers' binding on metals had a median error of 47% (0.09 eV; always guessing the measured median gives 34%), too strong in 6 of 14, with the right sign in 10 of 11 changes over 0.1 eV. Lone atoms' binding, nearly all on metals, had a median error of 26% (0.53 eV; always guessing the measured median gives 15%), too strong in 21 of 26, with the right sign in 48 of 62 changes over 0.1 eV. Whether the flat cluster of six is the lower gave the observed wetting in 50 of 59 pairs, and wrongly said 'wets' in 9 and 'does not wet' in 0, while guessing that metals alone are wetted gets 50. No nitride, silica or passivated face was among these. A search of twice the effort from another seed, on 25 random pairs of this sort, ended over 0.1 eV lower for 8 of 129 structures and as much higher for 1 (by at most 1.2 eV, or 11% of that one's binding against free atoms). It found 6 forms that the first hadn't, and missed 3. With a denser mesh (and a metal one layer thicker) or a wider sheet, the binding per atom of 12 clusters of four against free atoms moved by at most 0.09 eV (2%). Heaped less flat moved by at most 0.11 eV (10% of its mean size), but for one case whose new search missed the lowest heap, by 2.0 eV.", "doubts": ["Some of these results are doubtful; see the notes after them."], "energies_eV": {"heaped less flat, for the whole cluster (positive if flat is lower)": {"r²SCAN+rVV10": 0.84, "RPBE": 0.52, "PBEsol": 0.8}, "binding per atom, against lone adatoms": {"r²SCAN+rVV10": -0.03, "RPBE": -0.06, "PBEsol": 0.0}, "binding of the last atom, against a lone adatom": {"r²SCAN+rVV10": -0.09, "RPBE": -0.14, "PBEsol": -0.04}, "binding per atom, against free atoms": {"r²SCAN+rVV10": 3.55, "RPBE": 2.75, "PBEsol": 3.7}}, "agreement_on_the_sign": {"heaped less flat, for the whole cluster (positive if flat is lower)": "all 3 methods agree", "binding per atom, against lone adatoms": "too close to tell, as a value is within 0.04 eV of zero"}, "structures_in_r²SCAN+rVV10": {"surface_cell_ang": [[10.89, 0.0], [-3.63, 10.27]], "flat": {"shape": "planar", "raised_atoms": 0, "distances_between_neighbours_ang": [3.01, 3.47], "each_atom's_nearest_in_the_slab_ang": ["Mo 2.86, Mo 2.88, O 2.89, Mo 2.92, O 3.18", "O 2.29, O 2.59", "O 2.47"], "heights_over_the_clean_slab's_highest_atom_but_H_ang": [1.22, 1.49, 1.22], "largest_move_of_a_slab_atom_but_H_ang": 0.22, "bader_charge_e": 1.09, "atoms'_Hirshfeld_moments_muB": [0.0, 0.0, 0.0], "moment_of_the_cell_muB": 0.0, "work_function_eV": 4.62, "binding_within_the_cluster_lifted_off_and_frozen_eV": 3.63, "binding_of_that_frozen_cluster_to_the_slab_eV": 7.02, "distance_to_its_periodic_image_ang": 5.1, "atoms_from_its_middle_ang": ["Sn 0.61 -2.79 -0.09", "Sn 0.93 0.19 0.18", "Sn -1.54 2.60 -0.09"], "nearest_slab_atoms_ang": ["O 2.73 -0.33 -1.15", "O -3.69 2.14 -1.22", "O 1.82 2.17 -1.23", "Mo -0.56 -3.94 -2.43", "Mo -0.64 3.93 -2.47", "Mo 1.15 -1.20 -2.43", "O -2.01 -3.01 -1.27", "Mo -2.38 1.17 -2.48", "Mo 2.08 -3.76 -2.41", "Mo 0.22 1.37 -2.41", "Mo -3.23 3.82 -2.41", "O 3.57 -2.96 -1.25"]}, "heaped": {"shape": "planar", "raised_atoms": 1, "distances_between_neighbours_ang": [2.8, 2.8, 3.0], "each_atom's_nearest_in_the_slab_ang": ["Mo 2.76, Mo 3.03, O 3.04, Mo 3.06, O 3.17", "Mo 2.89, Mo 2.91, Mo 2.91, O 2.98, O 3.18", "O 4.46"], "heights_over_the_clean_slab's_highest_atom_but_H_ang": [1.28, 1.25, 3.62], "largest_move_of_a_slab_atom_but_H_ang": 0.17, "bader_charge_e": 0.29, "atoms'_Hirshfeld_moments_muB": [0.0, 0.0, 0.0], "moment_of_the_cell_muB": 0.0, "work_function_eV": 4.51, "binding_within_the_cluster_lifted_off_and_frozen_eV": 5.59, "binding_of_that_frozen_cluster_to_the_slab_eV": 4.22, "distance_to_its_periodic_image_ang": 7.9, "atoms_from_its_middle_ang": ["Sn -0.39 1.46 -0.77", "Sn 0.50 -1.41 -0.80", "Sn -0.11 -0.05 1.57"], "nearest_slab_atoms_ang": ["Mo 0.10 2.71 -3.19", "Mo -0.72 -2.56 -3.16", "Mo 1.02 0.19 -3.17", "Mo 1.93 -2.42 -3.12", "O -2.21 -1.65 -2.03", "Mo -1.62 0.01 -3.13", "O -3.10 0.95 -2.03", "O 1.61 3.58 -2.02", "O 3.43 -1.60 -2.00", "O 2.58 1.01 -2.00", "Mo -2.50 2.60 -3.13"]}}, "lone_adatom": {"binding_against_the_free_atom_eV": {"r²SCAN+rVV10": 3.58, "RPBE": 2.81, "PBEsol": 3.69}, "in_r²SCAN+rVV10": {"each_atom's_nearest_in_the_slab_ang": ["O 2.30"], "heights_over_the_clean_slab's_highest_atom_but_H_ang": [1.23], "largest_move_of_a_slab_atom_but_H_ang": 0.18, "bader_charge_e": 0.48, "atoms'_Hirshfeld_moments_muB": [0.0], "moment_of_the_cell_muB": 0.0, "work_function_eV": 4.87}}, "free_atom's_unpaired_electrons": {"r²SCAN+rVV10": 2.0, "RPBE": 2.0, "PBEsol": 2.0}, "clean_slab_in_r²SCAN+rVV10": {"work_function_eV": 5.16}, "other_runs": "Those of the lone adatom, the clean slab and the other references are in this pair's record of two atoms, and each smaller cluster's in its own.", "notes_on_the_results": {"doubts": ["The program questioned the state or energy of the free atom in PBEsol (fractionally_occupied_shell)."]}, "run_times": ["relaxations with a learned potential, and not DFT, 4 runs (75 atoms): 1 to 14 s each on one shared H100.", "search for a cluster's structures on the learned potential PET-MAD-S v1.6.0 (75 atoms): 285 s on 8 vCPUs (Intel Xeon).", "search for a cluster's structures on the learned potential PET-OMat-S v1.0.0 (75 atoms): 553 s on 8 vCPUs (Intel Xeon).", "r²SCAN+rVV10 points of a first look at a cluster, in the DFT code, 10 runs (75 atoms): 10 to 12 s each on one H100.", "r²SCAN+rVV10 points of a first look at a cluster (first steps chosen on PET-MAD-S v1.6.0, corrected to them), in the DFT code, 4 runs (75 atoms): 18 to 19 s each on one H100.", "r²SCAN+rVV10 points of a first look at a cluster (first steps chosen on PET-OMat-S v1.0.0, corrected to them), in the DFT code, 3 runs (75 atoms): 16 to 18 s each on one H100.", "r²SCAN+rVV10 points that relax a cluster, with the search for lower states, in the DFT code (75 atoms): 58 s on one H100.", "r²SCAN+rVV10 points that relax a cluster, with the search for lower states (first steps chosen on PET-MAD-S v1.6.0, corrected to them), in the DFT code, 2 runs (75 atoms): 53 to 77 s each on one H100.", "RPBE points that relax a cluster, with the search for lower states, in the DFT code (75 atoms): 29 s on one H100.", "PBEsol points that relax a cluster, with the search for lower states, in the DFT code (75 atoms): 46 s on one H100.", "r²SCAN+rVV10 single points of a cluster lifted off its slab, with the search for lower states, in the DFT code, 2 runs (3 atoms): 14 to 17 s each on one H100.", "RPBE points that relax a cluster, with the search for lower states (first steps chosen on PET-MAD-S v1.6.0, corrected to them), in the DFT code (75 atoms): 38 s on one H100.", "PBEsol points that relax a cluster, with the search for lower states (first steps chosen on PET-MAD-S v1.6.0, corrected to them), in the DFT code (75 atoms): 51 s on one H100."]}